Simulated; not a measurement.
{"property": "segregation of a dopant, solute or vacancy to a planar fault", "host": "InP", "host_structure": "zinc-blende", "fault": "intrinsic stacking fault on (1 1 1)", "guest": "Sn on a site of In, at a charge of +1", "series": ["Guests on sites of In at the intrinsic stacking fault on (1 1 1) in zinc-blende InP"], "definition": "A segregation energy is that of the cell with the guest at a site, less that with it at the reference, 13.3 Å from the fault's middle. A negative one means that the fault binds the guest. The cell has a uniform background of opposite charge, and no free carriers. The record is for this charge alone, which needn't be the stable one. The fault is polar: in r²SCAN an electron's potential energy steps by +0.033 eV across it, as the height rises towards the cation face. So a positive guest lies 0.033 eV higher anywhere below the fault, until free carriers screen the step. Its energies are shifted to count from the crystal on the other side, with the repeated cell's own field taken out. Every method takes r²SCAN's step, so they agree more than they otherwise would. ", "method": "r²SCAN in VASP 6.6.1, with plane waves and PAW, in a fixed periodic cell of 192 sites, in which the faults lie 27 Å apart and the guest 14.6 Å from its images. The learned potential PET-MAD, which knows no charge, relaxed 20 starts, with the guest or its neighbours pushed off each site. r²SCAN relaxed every atom, from each ideal site, shaken and without symmetry. It took the PAW files P, In and Sn_d, and our own optimiser moved the atoms. Any Bader charges are critic2's, on VASP's grid, and any moments are within the PAW spheres. The plane waves had a cutoff of 350 eV, with Gaussian smearing of 0.01 eV, and energies are taken to zero width. The k-mesh was 2×2×1, shifted off Γ. Each final structure was run with and without spin, unless it had closed shells and a gap of over 0.4 eV, and the lower state kept. HSE06 and PBEsol repeated the main sites as single points on r²SCAN's structures, at 350 and 350 eV. The structures were scaled by 0.998 for PBEsol, which brings the pure host to that functional's own volume. HSE06 began from r²SCAN's spin, at the one k-point (¼, ¼, ¼) and with a coarser grid for the orbitals, and its energies add r²SCAN's change from those to its own mesh and grid. There is no spin–orbit coupling, and no vibration or temperature. Neighbours are listed out to 3.14 Å, or to 1.22 times the nearest one's distance if that is more. The clean fault's and the perfect crystal's values are from smaller cells, with their own meshes and cutoffs. VASP's warning BRMIX is harmless where it comes from starting a charged cell with neutral atoms' densities.", "known_errors": "No segregation energy has been checked against a measurement. Wider or longer cells moved ten guests' energies by 0.003 eV (3%) on average, and at most by 0.019. A search with about three times the starts, and harder shakes, changed one of 32 cases drawn at random by over 0.01 eV: an interstitial H, by 0.08. None of those guests had a lone pair. Any checks and tests that are quoted were made in another program, our DFT code, on like cells. On 33 cases in semiconductors, the two programs' segregation energies differed on average by 0.005 eV (2%) in r²SCAN and 0.004 (2%) in HSE06, and at most by 0.04 of 1.5 eV.", "segregation_energy_on_the_site_nearest_the_fault's_middle_eV": {"r2SCAN": 0.018, "HSE06": 0.017, "PBEsol": 0.017}, "agreement": "The methods agree on the sign. They span 0.001, or 6% of their mean size.", "lowest_site_near_the_fault": {"height_ang": 3.87, "segregation_energy_eV": {"r2SCAN": 0.0, "HSE06": -0.003, "PBEsol": 0.0}}, "sites": [{"height_ang": 0.43, "segregation_energy_eV": {"r2SCAN": 0.018, "HSE06": 0.017, "PBEsol": 0.017}, "r2SCAN": {"without_the_guest": {"stacking": "hexagonal", "neighbours_ang": "3 P at 2.576, 1 P at 2.581"}, "neighbours_ang": "3 P at 2.540, 1 P at 2.546", "move_off_the_site_ang": 0.0, "bader_charge_e": 1.0, "gap_on_a_mesh_that_misses_the_band_edges_eV": 1.68}}, {"height_ang": -3.01, "segregation_energy_eV": {"r2SCAN": 0.035, "HSE06": 0.037, "PBEsol": 0.034}, "r2SCAN": {"without_the_guest": {"stacking": "hexagonal", "neighbours_ang": "3 P at 2.576, 1 P at 2.581"}, "neighbours_ang": "4 P at 2.544", "move_off_the_site_ang": 0.0, "bader_charge_e": 1.0, "gap_on_a_mesh_that_misses_the_band_edges_eV": 1.64}}, {"height_ang": 3.87, "segregation_energy_eV": {"r2SCAN": 0.0, "HSE06": -0.003, "PBEsol": 0.0}, "r2SCAN": {"without_the_guest": {"stacking": "cubic", "neighbours_ang": "4 P at 2.574"}, "neighbours_ang": "4 P at 2.539", "move_off_the_site_ang": 0.0, "bader_charge_e": 1.0, "gap_on_a_mesh_that_misses_the_band_edges_eV": 1.67}}, {"height_ang": 10.73, "segregation_energy_eV": {"r2SCAN": 0.0}, "r2SCAN": {"without_the_guest": {"stacking": "cubic", "neighbours_ang": "4 P at 2.575"}, "neighbours_ang": "4 P at 2.542", "move_off_the_site_ang": 0.0, "bader_charge_e": 1.0, "gap_on_a_mesh_that_misses_the_band_edges_eV": 1.62}}, {"height_ang": -13.32, "role": "the reference", "stands_at_eV": 0.032, "r2SCAN": {"without_the_guest": {"stacking": "cubic", "neighbours_ang": "4 P at 2.575"}, "neighbours_ang": "4 P at 2.541", "move_off_the_site_ang": 0.0, "bader_charge_e": 1.0, "gap_on_a_mesh_that_misses_the_band_edges_eV": 1.61}}], "clean_fault_r2SCAN": {"energy_mJ_per_m2": 17.8, "expansion_along_the_normal_ang": 0.016, "volume_for_each_site_ang3": 26.3}, "perfect_crystal_r2SCAN": {"space_group": "F-43m (216)", "unstrained_cell_to_which_the_indices_refer": {"a_ang": 5.946, "b_ang": 5.946, "c_ang": 5.946, "alpha": 90.0, "beta": 90.0, "gamma": 90.0}, "bulk_modulus_at_fixed_shape_and_sites_GPa": 70, "unstrained_gap_on_its_own_denser_mesh_eV": 0.94}, "structures_r2SCAN": {"about": "The atoms are those nearest the guest, in Å from it, with z along the fault's normal.", "cell_ang": [[12.614, -7.283, 0.0], [0.0, 14.566, 0.0], [0.0, 0.0, 27.482]], "at_a_height_of_0.43_ang": ["Sn 0.000 0.000 0.000", "P -2.073 -1.197 -0.850", "P 2.074 -1.197 -0.849", "P 0.000 2.395 -0.849", "P 0.000 0.000 2.546", "In 4.216 0.027 0.020", "In -2.086 -3.664 0.020", "In 2.085 -3.665 0.020", "In -4.216 0.026 0.020", "In 2.131 3.638 0.020", "In -2.131 3.638 0.020", "In -2.127 -1.228 3.434", "In 0.000 2.457 3.435", "In 2.127 -1.228 3.435", "In -2.093 -1.207 -3.470", "In 0.000 2.418 -3.469", "In 2.094 -1.208 -3.470", "P 0.001 0.001 -4.324"], "at_the_reference": ["Sn 0.000 0.000 0.000", "P 0.000 0.000 2.541", "P 2.074 1.197 -0.849", "P 0.001 -2.395 -0.850", "P -2.075 1.198 -0.850", "In -4.216 -0.025 0.015", "In -2.086 3.664 0.015", "In -2.130 -3.639 0.015", "In 2.087 3.665 0.015", "In 4.218 -0.025 0.015", "In 2.131 -3.640 0.015", "In -2.128 -1.229 3.429", "In 2.129 -1.229 3.429", "In 0.000 2.458 3.429", "In 2.088 1.205 -3.465", "In 0.001 -2.410 -3.465", "In -2.086 1.205 -3.466"]}, "run_times": ["r²SCAN relaxation of the perfect crystal, in VASP (2 atoms): 128 s on 16 vCPUs (AMD EPYC).", "r²SCAN relaxation of a fault, with single points of it and of the perfect crystal, in VASP, 2 runs (16 to 28 atoms): 157 to 460 s each on 32 vCPUs (AMD EPYC).", "a search of a guest's sites and forms on the learned potential PET-MAD (192 atoms): 100 s on 16 vCPUs (AMD EPYC).", "r²SCAN runs of the wide cell without a guest, in VASP, 2 runs (192 atoms): 661 to 2,124 s each on 32 vCPUs (AMD EPYC, Intel Xeon).", "r²SCAN relaxation and single point of a guest at one site, in VASP, 5 runs (192 atoms): 973 to 1,769 s each on 32 vCPUs (AMD EPYC, Intel Xeon).", "HSE06 single points on r²SCAN's structures, in VASP, 4 runs (192 atoms): 3,330 to 3,490 s each on 32 vCPUs (AMD EPYC).", "PBEsol search for the perfect crystal's volume, in VASP (2 atoms): 20 s on 16 vCPUs (AMD EPYC).", "PBEsol single points on r²SCAN's structures, in VASP, 4 runs (192 atoms): 257 to 396 s each on 32 vCPUs (AMD EPYC)."]}